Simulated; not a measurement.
{"material": "Pm-3m YPt₃(100) on P-3m1 CaCd₂P₂(10-11)", "family": "metals on semiconductors and insulators", "design": {"substrate": "CaCd2P2", "film": "YPt3", "fit": 1}, "method": "One abrupt interface between two stoichiometric slabs in vacuum, at 0 K, with the film strained to the substrate. Indices are on the axes of each space group's standard setting. Each crystal was relaxed beforehand in r²SCAN+rVV10 in VASP. The learned potential PET-MAD ranked its faces and endings, and with D3 chose the arrangement, and but for magnetic metals and some other magnets set the film's thinning and inner displacements and each slab's far face, which DFT holds as they are. r²SCAN+rVV10 in our DFT code (PAW, 480 eV, dipole correction) relaxed up to 6 Å on each side of the interface, and the same atoms of each slab alone, for up to three pairs of endings. The values are those of the pair with the highest work of separation less the cost of its two cuts, which is the potential's less what the bare slabs gain in DFT. Band edges are those of the unstrained bulk crystals in HSE06, plus any spin–orbit shift from r²SCAN in VASP, lined up by the atoms' potentials in each slab's middle, and followed to the interface along any field there.", "check_against_measurements": {"summary": "The barriers were compared with published measurements on 249 pairs, whatever face was measured and with a pair's two barriers related by its measured gap, and were 0.45 eV off for electrons and 0.53 for holes (root mean square), with the largest misses on wide gaps. Their differences between two substrates under one metal beat predicting none, though for electrons only narrowly without the gaps of over 5 eV, but those between two metals on one substrate didn't: they were 0.44 eV off against 0.38, though 70% of those measured at 0.2 eV or more had the right sign. The works were compared with those of 62 pairs, mostly from liquid drops on ceramics or glass and then raised by 28% (the median by which the solid metals' calculated surface energies exceed their liquids' measured surface tensions), and were 0.76 J/m² too high on average, most of all on nitrides, SiC and diamond, and their differences were worse than predicting none (1.04 against 0.54 J/m²). The dipole is unchecked. Where two metals' barriers were calculated to differ by 0.65 eV or more, the measured difference was typically a third of that, so a ranking of metals is the calculation's, and may not hold in real contacts. The 25 electron barriers that were calculated at 0.6 eV or less, with 1.5 eV or more for holes, were 0.5 eV too low on average. About a fifth of the library was added after this comparison: most of its magnets, ordered alloys and semimetals, every crystal of over 24 atoms, and those with Pr, Nd or a noble gas. Eleven electron barriers with those metals, seven of them Cr's, were then 0.77 eV off, or 0.43 without Cr on BN, which was 2.2 eV too low. Three more were stopped unfinished.", "properties": {"electron barrier": {"bar": "missed, with an error in a change of substrate of 0.63 eV, against a bar of 0.40 and 1.31 for predicting no change", "least_change_taken_as_resolved": "0.65 eV"}, "hole barrier": {"bar": "missed, with an error in a change of substrate of 0.80 eV, against a bar of 0.40 and 1.71 for predicting no change", "least_change_taken_as_resolved": "0.8 eV"}}, "failed": {"a barrier's change between two metals on one substrate": "an error of 0.44 eV, against a bar of 0.40 and 0.38 for predicting no change", "work of separation": "an error in a change of 1.04 J/m², against a bar of 0.45 and 0.54 for predicting no change"}}, "known_limit": "Against measurements of liquid metals on crystals with a gap, this method's works of separation did worse than predicting no change. They are those of ideal, clean faces, and can be many times the measured ones, above all on diamond, SiC and nitrides.", "warnings": ["Nothing tests how far the two crystals would react in time, or whether this interface could be grown. Other faces, endings or oxygen contents can give very different values."], "caution": "Some of these results are doubtful; see the notes after them.", "substrate": {"formula": "CaCd2P2", "space_group": "P-3m1", "lattice_lengths_A": [4.277, 4.277, 7.011], "face": "(10-11)", "cells_in_the_ending": 1, "outer_planes_before_relaxing": "Cd, P at 0.7 Å, Ca at 1.0 Å, P at 1.3 Å", "on_the_relaxed_bare_face": "each element's outermost atom lies at a depth of 0.0 Å for Cd, 0.2 Å for P and 0.6 Å for Ca", "hse06_gap_eV": 1.62, "r2scan_rvv10_gap_without_spin_orbit_coupling_eV": 1.33, "spin_orbit_coupling_included": true, "bare_ionisation_energy_eV": 4.32, "bare_electron_affinity_eV": 2.7}, "film": {"formula": "YPt3", "space_group": "Pm-3m", "lattice_lengths_A": [4.088, 4.088, 4.088], "face": "(100)", "cells_in_the_ending": 1, "outer_planes_before_relaxing": "Pt₂, YPt at 2.0 Å", "on_the_relaxed_bare_face": "each element's outermost atom lies at a depth of 0.0 Å for Pt and 1.9 Å for Y", "note": "The lattice lengths are the unstrained crystal's, and the bare levels the strained film's.", "bare_work_function_eV": 5.34}, "fit": "4 cells of YPt₃(100) on 2 of CaCd₂P₂(10-11), with [010] along [1-210], in 67.8 Å² and 118 atoms; the film is strained by +4.6% and −3.0% in the plane and −0.3% along its normal", "values": {"electron_barrier_eV": 0.88, "hole_barrier_eV": 0.74, "work_of_separation_J_per_m2": 2.4, "shortest_distance_across_A": 2.3, "interface_dipole_eV": 1.76}, "standard_errors": {}, "definitions": {"electron_barrier_eV": "The substrate's conduction edge less the Fermi level.", "hole_barrier_eV": "The Fermi level less the substrate's valence edge.", "work_of_separation_J_per_m2": "The energy to part the interface into two relaxed slabs, with the film still strained.", "shortest_distance_across_A": "The shortest distance between an atom of the substrate and one of the film.", "interface_dipole_eV": "How far joining raises the film's levels against the substrate's, from where a common vacuum level puts them."}, "search": ["the learned potential PET-MAD, with D3's dispersion, relaxed 32 placings of 2 pairs of endings, and has a work of separation of 2.52 J/m² for this one", "CaCd₂P₂ ends, before relaxing and in one cell of its face, in Cd, P at 0.7 Å, Ca at 1.0 Å, P at 1.3 Å", "YPt₃ ends, before relaxing and in one cell of its face, in Pt₂, YPt at 2.0 Å"], "other_endings": ["in the same DFT with YPt₃ ending in YPt, Pt₂ at 2.0 Å, which ranks 0.78 J/m² behind: electron barrier 0.85 eV, hole barrier 0.77 eV, dipole +0.39 eV and work of separation 1.61 J/m², with a bare work function of 3.94 eV for YPt₃ and Pt–P nearest across (its joined cell's furthest atom, of P, moved 1.03 Å)"], "bonding": "shortest distance across 2.30 Å (Pt–P, the film's atom first); contacts within 1.17 times their covalent radii and 0.7 Å of both atoms' shortest: Pt–P 17.7 per nm² at 2.30–2.50 Å, Pt–Cd 8.8 per nm² at 2.79–2.93 Å, Pt–Ca 5.9 per nm² at 2.98–3.01 Å", "structure": {"cell_A": [[4.277, 0.0, 0.0], [0.0, 15.859, 0.0], [0.0, 0.0, 46.08]], "symbols": "Cd P Ca P Cd Cd P Ca P Cd Cd P Ca P Cd Cd P Ca P Cd Cd P Ca P Cd Cd P Ca P Cd Cd P Ca P Cd Cd P Ca P Cd Cd P Ca P Cd Cd P Ca P Cd Cd P Ca P Cd Cd P Ca P Cd Cd P Ca P Cd Cd P Ca P Cd Y Pt Pt Pt Y Pt Pt Pt Y Pt Pt Pt Y Pt Pt Pt Y Pt Pt Pt Y Pt Pt Pt Y Pt Pt Pt Y Pt Pt Pt Y Pt Pt Pt Y Pt Pt Pt Y Pt Pt Pt Y Pt Pt Pt", "substrate_atoms": 70, "positions_from_the_learned_potential_A": [[0.0, 2.09, 6.61], [2.14, 3.47, 6.8], [4.28, 5.5, 7.24], [2.14, 7.53, 7.39], [2.14, 0.78, 8.28], [2.14, 3.78, 9.39], [0.0, 5.12, 10.15], [2.14, 7.19, 10.45], [2.14, 1.35, 10.79], [4.28, 2.68, 11.44], [4.28, 5.54, 12.72], [2.14, 6.87, 13.41], [2.14, 1.01, 13.72], [4.28, 3.07, 14.02], [2.14, 4.41, 14.71], [2.14, 7.27, 15.99], [2.14, 0.68, 16.69], [4.28, 2.74, 16.99], [2.14, 4.8, 17.3], [0.0, 6.14, 17.99], [2.14, 1.07, 19.27], [0.0, 2.41, 19.96], [2.14, 4.47, 20.27], [4.28, 6.53, 20.57], [2.14, 7.87, 21.26], [4.28, 2.8, 22.55], [2.15, 4.17, 23.17], [0.01, 6.19, 23.46], [4.24, 0.37, 23.83], [2.12, 1.63, 24.82], [2.35, 4.33, 25.72], [4.21, 5.51, 26.98], [0.28, 15.32, 26.53], [2.8, 0.99, 27.96], [0.56, 2.81, 27.07], [2.14, 10.01, 6.61], [0.0, 11.4, 6.8], [2.14, 13.43, 7.24], [4.28, 15.46, 7.39], [4.28, 8.71, 8.28], [0.0, 11.71, 9.39], [2.14, 13.05, 10.15], [4.28, 15.12, 10.45], [4.28, 9.28, 10.79], [2.14, 10.61, 11.44], [2.14, 13.47, 12.72], [0.0, 14.8, 13.41], [4.28, 8.94, 13.72], [2.14, 11.0, 14.02], [0.0, 12.34, 14.71], [4.28, 15.2, 15.99], [0.0, 8.6, 16.69], [2.14, 10.67, 16.99], [4.28, 12.73, 17.3], [2.14, 14.07, 17.99], [4.28, 9.0, 19.27], [2.14, 10.34, 19.96], [4.28, 12.4, 20.27], [2.14, 14.46, 20.57], [0.0, 15.8, 21.26], [2.14, 10.73, 22.55], [4.27, 12.1, 23.17], [2.13, 14.12, 23.46], [2.18, 8.3, 23.83], [0.03, 9.56, 24.82], [4.08, 12.26, 25.72], [2.22, 13.44, 26.98], [1.86, 7.39, 26.53], [3.63, 8.92, 27.95], [1.59, 10.74, 27.08], [1.08, 2.89, 39.47], [3.22, 0.91, 39.17], [1.08, 0.91, 37.32], [3.22, 2.89, 37.28], [1.08, 2.89, 35.25], [3.22, 0.91, 35.22], [1.05, 0.9, 33.2], [3.17, 2.89, 33.21], [0.98, 2.93, 31.19], [3.15, 0.87, 31.22], [0.78, 0.89, 29.11], [3.05, 2.92, 29.19], [1.08, 14.79, 39.47], [3.22, 12.8, 39.17], [1.08, 12.8, 37.32], [3.22, 14.79, 37.28], [1.08, 14.78, 35.25], [3.22, 12.8, 35.22], [1.12, 12.8, 33.21], [3.21, 14.77, 33.21], [1.04, 14.74, 31.17], [3.29, 12.81, 31.14], [0.95, 12.85, 28.94], [3.02, 14.74, 28.99], [1.08, 10.82, 39.47], [3.22, 8.84, 39.17], [1.08, 8.84, 37.32], [3.22, 10.82, 37.28], [1.08, 10.82, 35.25], [3.22, 8.84, 35.22], [1.1, 8.83, 33.2], [3.26, 10.82, 33.21], [1.17, 10.85, 31.2], [3.28, 8.8, 31.22], [1.37, 8.82, 29.11], [3.38, 10.85, 29.19], [1.08, 6.86, 39.47], [3.22, 4.87, 39.17], [1.08, 4.87, 37.32], [3.22, 6.86, 37.28], [1.08, 6.85, 35.25], [3.22, 4.87, 35.22], [1.04, 4.87, 33.21], [3.22, 6.84, 33.21], [1.11, 6.81, 31.17], [3.14, 4.88, 31.13], [1.21, 4.92, 28.94], [3.41, 6.81, 28.99]], "relaxed_positions_A": [[0.0, 2.09, 6.61], [2.14, 3.47, 6.8], [4.28, 5.5, 7.24], [2.14, 7.53, 7.39], [2.14, 0.78, 8.28], [2.14, 3.78, 9.39], [0.0, 5.12, 10.15], [2.14, 7.19, 10.45], [2.14, 1.35, 10.79], [4.28, 2.68, 11.44], [4.28, 5.54, 12.72], [2.14, 6.87, 13.41], [2.14, 1.01, 13.72], [4.28, 3.07, 14.02], [2.14, 4.41, 14.71], [2.14, 7.27, 15.99], [2.14, 0.68, 16.69], [4.28, 2.74, 16.99], [2.14, 4.8, 17.3], [0.0, 6.14, 17.99], [2.14, 1.07, 19.27], [0.0, 2.41, 19.96], [2.14, 4.47, 20.27], [4.28, 6.53, 20.57], [2.14, 7.87, 21.26], [4.28, 2.8, 22.55], [2.15, 4.2, 23.16], [0.0, 6.19, 23.42], [4.24, 0.35, 23.84], [2.11, 1.64, 24.82], [2.38, 4.32, 25.72], [4.11, 5.51, 27.11], [0.34, 15.33, 26.58], [2.92, 1.01, 28.07], [0.59, 2.78, 27.05], [2.14, 10.01, 6.61], [0.0, 11.4, 6.8], [2.14, 13.43, 7.24], [4.28, 15.46, 7.39], [4.28, 8.71, 8.28], [0.0, 11.71, 9.39], [2.14, 13.05, 10.15], [4.28, 15.12, 10.45], [4.28, 9.28, 10.79], [2.14, 10.61, 11.44], [2.14, 13.47, 12.72], [0.0, 14.8, 13.41], [4.28, 8.94, 13.72], [2.14, 11.0, 14.02], [0.0, 12.34, 14.71], [4.28, 15.2, 15.99], [0.0, 8.6, 16.69], [2.14, 10.67, 16.99], [4.28, 12.73, 17.3], [2.14, 14.07, 17.99], [4.28, 9.0, 19.27], [2.14, 10.34, 19.96], [4.28, 12.4, 20.27], [2.14, 14.46, 20.57], [0.0, 15.8, 21.26], [2.14, 10.73, 22.55], [4.27, 12.13, 23.16], [2.14, 14.12, 23.42], [2.18, 8.28, 23.84], [0.03, 9.56, 24.82], [4.04, 12.24, 25.72], [2.31, 13.44, 27.11], [1.8, 7.4, 26.58], [3.51, 8.94, 28.07], [1.56, 10.71, 27.06], [1.08, 2.89, 39.49], [3.21, 0.91, 39.2], [1.08, 0.91, 37.34], [3.22, 2.9, 37.31], [1.08, 2.89, 35.27], [3.22, 0.91, 35.25], [1.05, 0.91, 33.21], [3.18, 2.88, 33.24], [1.02, 2.92, 31.23], [3.18, 0.87, 31.23], [0.88, 0.9, 29.17], [3.14, 2.98, 29.23], [1.08, 14.79, 39.49], [3.21, 12.81, 39.2], [1.08, 12.81, 37.34], [3.22, 14.79, 37.31], [1.08, 14.79, 35.27], [3.22, 12.81, 35.25], [1.1, 12.8, 33.24], [3.2, 14.79, 33.24], [1.05, 14.74, 31.2], [3.27, 12.81, 31.2], [0.98, 12.83, 28.99], [3.08, 14.75, 29.07], [1.08, 10.82, 39.49], [3.21, 8.84, 39.2], [1.08, 8.84, 37.34], [3.22, 10.82, 37.31], [1.08, 10.82, 35.27], [3.22, 8.84, 35.25], [1.1, 8.83, 33.21], [3.24, 10.81, 33.24], [1.13, 10.85, 31.23], [3.25, 8.8, 31.23], [1.27, 8.83, 29.17], [3.29, 10.91, 29.23], [1.08, 6.86, 39.49], [3.21, 4.88, 39.2], [1.08, 4.88, 37.34], [3.22, 6.86, 37.31], [1.08, 6.86, 35.27], [3.22, 4.88, 35.25], [1.05, 4.87, 33.24], [3.23, 6.86, 33.24], [1.1, 6.81, 31.2], [3.16, 4.89, 31.2], [1.17, 4.9, 28.99], [3.35, 6.82, 29.07]], "largest_force_eV_per_A": 0.056}, "notes_on_the_results": {"warnings": ["The joined cell has rearranged, moving an atom of P in CaCd₂P₂ by 1.6 Å, and another search could end elsewhere."]}, "run_times": ["structure search with the learned potential PET-MAD and D3 (118 atoms): 179 s on 16 vCPUs (Intel Xeon).", "r²SCAN+rVV10 potentials and edges of a bulk crystal in our DFT code (5 atoms): 6 s on 16 vCPUs (AMD EPYC).", "HSE06 band edges of a bulk crystal in our DFT code (5 atoms): 10 s on 16 vCPUs (AMD EPYC).", "r²SCAN+rVV10 relaxation of a slab in our DFT code, 5 runs (48 to 118 atoms): 37 to 607 s each on 16 vCPUs (Intel Xeon).", "r²SCAN+rVV10 single point of a slab in our DFT code, 5 runs (48 to 118 atoms): 29 to 629 s each on 16 vCPUs (Intel Xeon)."]}